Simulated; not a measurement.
{"series": "Core-level shifts of Zn in bixbyite In₂O₃", "what_changes": "its site, its partner and the charge", "about": "These values are gathered from the members' own records, and the series may have further members that aren't given here. A pair of members is compared in the methods that have both. The methods disagree on it if two put it in opposite orders, each by more than any stated margin, and it's otherwise too close to tell if one is within that margin. Signs are counted likewise. A percentage is null where the mean size is within the margin. Agreement between methods doesn't show that they're right.", "quantities": [{"quantity": "its Zn 2p shift, against the line of Zn_In(-1) in the same crystal, in eV", "methods_and_checks": ["Each is a ΔSCF shift in VASP, with a whole core hole, on r²SCAN's structure in a cell of 160 sites, and is positive for a higher binding energy. A small v is a vacancy. This method missed its lab check: r²SCAN's shifts of hosts' atoms were a mean 56% off those measured for the same bonds at surfaces, at interfaces and in films, mostly too large at charged defects and too small at neutral ones, and its shifts of guests were 89% off. That of Si–H in silicon had the wrong sign, and no metal's line was checked."], "members": [{"member": "Al_In–Zn_In(-1)", "note": "The Zn has 6 O at 2.06 to 2.35 Å. The site of In that holds Al is of kind 1 of 2, which has 6 O at 2.18 Å in the perfect crystal. The site of In that holds Zn is of kind 2 of 2, which has 6 O at 2.13 to 2.23 Å in the perfect crystal.", "r²SCAN": 0.14, "HSE06": 0.16, "PBEsol": 0.13}, {"member": "C_O–Zn_In(+3)", "note": "The Zn has 1 C at 1.91 Å and 3 O at 1.95 to 1.98 Å. The site of In that holds Zn is of kind 2 of 2, which has 6 O at 2.13 to 2.23 Å in the perfect crystal.", "r²SCAN": 1.84, "HSE06": 1.85, "PBEsol": 1.82}, {"member": "F_O–Zn_In(0)", "note": "The Zn has 5 O at 2.04 to 2.23 Å and 1 F at 2.61 Å. The site of In that holds Zn is of kind 2 of 2, which has 6 O at 2.13 to 2.23 Å in the perfect crystal.", "r²SCAN": 0.58, "HSE06": 0.61, "PBEsol": 0.57}, {"member": "Ga_In–Zn_In(-1)", "note": "The Zn has 6 O at 2.07 to 2.30 Å. The site of In that holds Ga is of kind 1 of 2, which has 6 O at 2.18 Å in the perfect crystal. The site of In that holds Zn is of kind 2 of 2, which has 6 O at 2.13 to 2.23 Å in the perfect crystal.", "r²SCAN": 0.11, "HSE06": 0.13, "PBEsol": 0.1}, {"member": "Ge_In–Zn_In(0)", "note": "The Zn has 6 O at 2.03 to 2.55 Å. The site of In that holds Ge is of kind 1 of 2, which has 6 O at 2.18 Å in the perfect crystal. The site of In that holds Zn is of kind 2 of 2, which has 6 O at 2.13 to 2.23 Å in the perfect crystal.", "r²SCAN": 0.54, "HSE06": 0.57, "PBEsol": 0.52}, {"member": "Hf_In–Zn_In(0)", "note": "The Zn has 6 O at 2.11 to 2.34 Å. The site of In that holds Hf is of kind 2 of 2, which has 6 O at 2.13 to 2.23 Å in the perfect crystal. The site of In that holds Zn is of kind 1 of 2, which has 6 O at 2.18 Å in the perfect crystal.", "r²SCAN": 0.51, "HSE06": 0.52, "PBEsol": 0.49}, {"member": "Mg_In–Zn_In(0)", "note": "The Zn has 5 O at 1.99 to 2.20 Å. The site of In that holds Zn is of kind 2 of 2, which has 6 O at 2.13 to 2.23 Å in the perfect crystal. The site of In that holds Mg is of kind 2 of 2, which has 6 O at 2.13 to 2.23 Å in the perfect crystal.", "r²SCAN": 0.4, "HSE06": 0.42, "PBEsol": 0.42}, {"member": "Mo_In–Zn_In(+2)", "note": "The Zn has 4 O at 1.96 to 2.14 Å. The site of In that holds Zn is of kind 2 of 2, which has 6 O at 2.13 to 2.23 Å in the perfect crystal. The site of In that holds Mo is of kind 2 of 2, which has 6 O at 2.13 to 2.23 Å in the perfect crystal.", "r²SCAN": 1.35, "HSE06": 1.39, "PBEsol": 1.34}, {"member": "Si_In–Zn_In(0)", "note": "The Zn has 5 O at 2.02 to 2.19 Å. The site of In that holds Si is of kind 2 of 2, which has 6 O at 2.13 to 2.23 Å in the perfect crystal. The site of In that holds Zn is of kind 2 of 2, which has 6 O at 2.13 to 2.23 Å in the perfect crystal.", "r²SCAN": 0.64, "HSE06": 0.66, "PBEsol": 0.61}, {"member": "Sn_In–Zn_In(0)", "note": "The Zn has 6 O at 2.05 to 2.41 Å. The site of In that holds Zn is of kind 2 of 2, which has 6 O at 2.13 to 2.23 Å in the perfect crystal. The site of In that holds Sn is of kind 1 of 2, which has 6 O at 2.18 Å in the perfect crystal.", "r²SCAN": 0.51, "HSE06": 0.53, "PBEsol": 0.49}, {"member": "Ti_In–Zn_In(0)", "note": "The Zn has 5 O at 2.01 to 2.50 Å. The site of In that holds Ti is of kind 1 of 2, which has 6 O at 2.18 Å in the perfect crystal. The site of In that holds Zn is of kind 2 of 2, which has 6 O at 2.13 to 2.23 Å in the perfect crystal.", "r²SCAN": 0.66, "HSE06": 0.69, "PBEsol": 0.66}, {"member": "W_In–Zn_In(+2)", "note": "The Zn has 4 O at 1.96 to 2.15 Å. The site of In that holds W is of kind 2 of 2, which has 6 O at 2.13 to 2.23 Å in the perfect crystal. The site of In that holds Zn is of kind 2 of 2, which has 6 O at 2.13 to 2.23 Å in the perfect crystal.", "r²SCAN": 1.34, "HSE06": 1.38, "PBEsol": 1.33}, {"member": "Zn_In–H_i(0)", "note": "The Zn has 6 O at 2.06 to 2.38 Å. The site of In that holds Zn is of kind 2 of 2, which has 6 O at 2.13 to 2.23 Å in the perfect crystal.", "r²SCAN": 0.73, "HSE06": 0.75, "PBEsol": 0.69}, {"member": "Zn_In–Zn_In(0)", "note": "The Zn has 6 O at 2.02 to 2.33 Å. The site of In that holds Zn is of kind 2 of 2, which has 6 O at 2.13 to 2.23 Å in the perfect crystal. The site of In that holds Zn is of kind 2 of 2, which has 6 O at 2.13 to 2.23 Å in the perfect crystal.", "r²SCAN": 0.51, "HSE06": 0.53, "PBEsol": 0.49}, {"member": "Zn_In–Zr_In(0)", "note": "The Zn has 6 O at 2.10 to 2.33 Å. The site of In that holds Zn is of kind 1 of 2, which has 6 O at 2.18 Å in the perfect crystal. The site of In that holds Zr is of kind 2 of 2, which has 6 O at 2.13 to 2.23 Å in the perfect crystal.", "r²SCAN": 0.51, "HSE06": 0.52, "PBEsol": 0.48}, {"member": "Zn_In–v_O(+1)", "note": "The Zn has 5 O at 2.01 to 2.17 Å. The site of In that holds Zn is of kind 2 of 2, which has 6 O at 2.13 to 2.23 Å in the perfect crystal.", "r²SCAN": 0.97, "HSE06": 1.01, "PBEsol": 0.96}], "agreement": {"margin": 0.1, "all methods": {"on_each_member's_sign": {"agree": 15, "disagree": 0, "too_close_to_tell": 1}, "on_each_pair's_order": {"agree": 92, "disagree": 0, "too_close_to_tell": 28}}, "HSE06 against r²SCAN": {"on_each_member's_sign": {"agree": 16, "disagree": 0}, "on_each_pair's_order": {"agree": 95, "disagree": 0, "too_close_to_tell": 25}, "mean_difference": 0.0237, "mean_absolute_difference_as_percent_of_the_mean_size": 3.4, "mean_absolute_difference_in_changes_between_members_as_percent_of_their_mean_size": 2.3}, "PBEsol against r²SCAN": {"on_each_member's_sign": {"agree": 15, "disagree": 0, "too_close_to_tell": 1}, "on_each_pair's_order": {"agree": 92, "disagree": 0, "too_close_to_tell": 28}, "mean_difference": -0.015, "mean_absolute_difference_as_percent_of_the_mean_size": 2.5, "mean_absolute_difference_in_changes_between_members_as_percent_of_their_mean_size": 3.0}}}]}